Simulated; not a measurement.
{"material": "amorphous Si₁₄Ge₉Se₇₇", "family": "chalcogenide glasses", "design": {"Ge": 9, "As": 0, "Sb": 0, "Si": 14, "Ga": 0, "chalcogens": {"Se": 100}}, "nominal_atomic_percent": {"Si": 14, "Ge": 9, "Se": 77.0}, "method": "One small cell of this glass, which a learned potential quenched from the melt. r²SCAN-D3 in the DFT code relaxed the atoms without spin, in a cell whose volume the potential had set, and HSE06 was run on the result. A gap lies between a cell's highest filled and lowest empty levels at Γ. The gap without tail states leaves about four orbitals per hundred atoms out of each band. The formation energy is from the elements' crystals, with no correction. The quench is many orders of magnitude faster than any real melt's, and the glass has no hydrogen or pores, so a deposited film may be denser or lighter. This composition may crystallise or unmix when it is really melted. In tests r²SCAN-D3 lowered the potential's resting cells by 20 to 75 meV/atom, so the potential's structures are approximate.", "check_against_measurements": "None of these values has been checked against measurements.", "atoms_in_the_cell": {"Ge": 7, "Se": 60, "Si": 11}, "shows_crystalline_order": false, "formation_energy_ev_per_atom": -0.199, "r2scan_gap_ev": 1.274, "r2scan_gap_without_tail_states_ev": 1.878, "hse06_gap_ev": 1.895, "hse06_gap_without_tail_states_ev": 2.522, "relaxation": {"converged": true, "steps": 38, "energy_change_ev": -3.555, "largest_force_left_ev_per_angstrom": 0.039}, "structure_from_the_learned_potential": {"cubic_cell_side_angstrom": 13.685, "positions_angstrom": {"Ge": [[4.53, 10.03, 7.694], [2.039, 1.083, 3.421], [6.802, 13.04, 7.258], [8.387, 12.577, 2.362], [4.251, 9.247, 13.082], [10.346, 12.367, 12.739], [2.675, 4.482, 3.758]], "Se": [[9.266, 2.915, 11.636], [1.252, 9.172, 10.765], [1.454, 6.023, 12.694], [10.109, 4.419, 8.528], [13.677, 4.992, 6.58], [3.455, 6.297, 5.066], [2.334, 10.543, 12.514], [11.577, 0.863, 8.093], [5.136, 10.389, 5.31], [2.487, 9.027, 2.603], [6.329, 6.811, 6.853], [3.259, 12.822, 0.062], [3.206, 1.753, 1.422], [1.175, 3.959, 11.6], [2.57, 6.029, 9.048], [9.439, 13.022, 10.636], [13.406, 1.153, 2.806], [0.409, 8.626, 5.224], [6.534, 4.885, 10.037], [11.219, 7.728, 2.357], [2.443, 2.602, 5.175], [10.792, 3.305, 1.595], [7.039, 2.836, 6.978], [7.701, 3.793, 3.416], [7.74, 1.197, 8.493], [6.264, 10.527, 13.113], [6.377, 5.741, 3.27], [6.093, 13.23, 2.119], [8.628, 12.114, 6.002], [8.331, 10.202, 2.783], [12.712, 12.006, 12.832], [11.932, 11.344, 2.71], [8.972, 0.083, 4.4], [5.55, 2.349, 12.634], [2.412, 12.426, 3.822], [8.032, 7.679, 8.24], [4.157, 7.894, 1.38], [7.669, 5.274, 13.636], [7.317, 7.313, 4.758], [6.177, 11.492, 8.905], [13.011, 4.302, 10.178], [2.654, 11.671, 7.53], [9.802, 10.146, 13.306], [10.752, 7.056, 5.623], [4.626, 7.693, 11.336], [12.647, 0.041, 6.177], [12.487, 1.934, 4.81], [11.276, 12.526, 9.238], [9.847, 4.7, 3.231], [11.592, 4.927, 0.086], [9.639, 0.161, 0.765], [4.191, 3.848, 2.047], [12.861, 8.416, 0.755], [0.763, 5.567, 2.831], [5.092, 0.347, 5.905], [9.871, 6.741, 11.146], [8.998, 4.056, 6.484], [6.538, 0.236, 12.059], [10.494, 9.418, 5.625], [12.918, 7.753, 8.63]], "Si": [[3.782, 12.179, 5.64], [2.426, 7.227, 10.99], [8.56, 5.834, 9.497], [9.658, 4.972, 12.568], [12.876, 7.117, 6.432], [0.333, 5.759, 8.705], [11.871, 10.448, 0.587], [10.501, 9.695, 3.339], [5.521, 12.611, 13.672], [7.194, 3.801, 11.949], [1.761, 7.304, 3.944]]}}, "structure_relaxed_by_dft": {"cubic_cell_side_angstrom": 13.685, "positions_angstrom": {"Ge": [[4.245, 10.91, 7.994], [1.784, 1.323, 3.783], [6.995, 12.994, 6.925], [8.222, 12.538, 2.187], [4.409, 9.333, 13.371], [10.406, 12.051, 12.56], [2.827, 4.529, 3.863]], "Se": [[8.977, 2.753, 11.721], [2.894, 10.225, 9.801], [1.054, 7.998, 11.822], [9.836, 4.23, 8.443], [0.165, 5.136, 6.785], [3.612, 6.463, 4.953], [2.355, 10.53, 13.097], [12.881, 11.685, 8.39], [4.043, 10.149, 5.756], [2.29, 8.997, 2.447], [6.249, 7.09, 6.835], [3.1, 12.704, 0.04], [2.236, 2.227, 1.582], [1.275, 5.679, 12.21], [2.928, 6.48, 8.867], [9.827, 12.859, 10.401], [13.078, 1.483, 4.004], [0.44, 8.7, 5.199], [6.376, 4.823, 9.987], [10.68, 7.701, 2.153], [2.771, 2.718, 5.403], [11.007, 2.999, 1.355], [6.674, 2.923, 6.871], [7.871, 3.427, 3.402], [7.042, 1.21, 8.373], [6.205, 10.712, 12.675], [6.833, 5.559, 3.171], [5.969, 13.305, 1.839], [9.17, 12.558, 5.931], [8.044, 10.255, 2.819], [12.79, 11.834, 12.942], [11.627, 11.297, 2.633], [9.131, 0.187, 4.018], [5.146, 2.383, 12.411], [2.257, 12.681, 3.892], [7.941, 7.673, 8.34], [4.604, 8.733, 1.992], [7.395, 5.248, 13.573], [7.426, 7.143, 4.746], [6.567, 11.188, 8.452], [13.612, 4.774, 10.503], [3.117, 12.996, 7.707], [9.895, 9.83, 13.151], [10.819, 6.963, 5.774], [4.719, 7.486, 11.885], [12.829, 12.221, 6.165], [12.93, 0.95, 6.245], [10.677, 11.12, 9.079], [10.201, 3.754, 3.384], [11.377, 4.894, 0.013], [9.258, 13.577, 0.282], [4.062, 3.633, 2.047], [12.767, 8.217, 1.148], [0.758, 5.446, 3.113], [5.64, 13.507, 5.057], [9.811, 6.514, 11.059], [8.796, 3.809, 6.375], [5.95, 0.305, 11.601], [10.258, 9.257, 5.63], [13.087, 8.003, 8.659]], "Si": [[3.727, 12.409, 5.593], [2.982, 8.048, 10.522], [8.422, 5.711, 9.421], [9.411, 4.842, 12.567], [12.95, 7.231, 6.507], [0.658, 6.108, 8.794], [11.843, 10.24, 0.59], [10.224, 9.663, 3.338], [5.389, 12.691, 13.414], [6.933, 3.724, 11.911], [1.758, 7.345, 3.944]]}}, "run_times": ["a learned potential's quench at 0.5 K/ps in LAMMPS, 4 melts to a run, 4 runs (400 atoms): 3,997 to 4,931 s each on 4 vCPUs (AMD EPYC, Intel Xeon).", "a learned potential's quench of 6 small cells in LAMMPS (79 atoms): 216 s on 4 vCPUs (AMD EPYC).", "r²SCAN-D3 relaxation, 6 runs (78 to 79 atoms): 128 to 759 s each on 16 vCPUs (AMD EPYC, Intel Xeon).", "r²SCAN-D3 single point, 6 runs (78 to 79 atoms): 9 to 36 s each on 16 vCPUs (AMD EPYC, Intel Xeon).", "HSE06 single point, 6 runs (78 to 79 atoms): 22 to 64 s each on 16 vCPUs (AMD EPYC, Intel Xeon)."]}